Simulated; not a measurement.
{"series": "Adsorption of the methylchlorosilanes on W(110), with half a layer of O in threefold hollows (2×1)", "what_changes": "the number of Cl", "about": "These values are gathered from the members' own records, and the series may have further members that aren't given here. A pair of members is compared in the methods that have both. The methods disagree on it if two put it in opposite orders, each by more than any stated margin, and it's otherwise too close to tell if one is within that margin. Signs are counted likewise. A percentage is null where the mean size is within the margin. Agreement between methods doesn't show that they're right.", "quantities": [{"quantity": "adsorption energy, in eV", "methods_and_checks": ["Plane-wave PAW DFT, with one adsorbate in a periodic slab's cell. A learned potential proposed the poses, r²SCAN+rVV10 relaxed the best, and the other functionals took its lowest structure, which they relaxed again on metals and left as it was elsewhere, so another form may be lower in them. Each value is for the lowest structure found in which the adsorbate stays whole, counted from the clean slab and the free adsorbate, and is negative for binding. A member that reacted in every start, or in effect in its lowest structure, is missing. Reactions weren't searched for and no barrier was calculated, so a member with no remark on a lower product may be only metastable too. Members can also differ in their cell, as each one's coverage shows, and unlike surfaces in their slab's thickness and in how fully they're ended."], "members": [{"member": "SiMe4", "note": "0.9 per nm²; no bond to the surface; its class is unchecked against measurements", "r²SCAN+rVV10": -0.5, "rev-vdW-DF2": -0.42, "vdW-DF2": -0.4}, {"member": "SiMe3Cl", "note": "0.9 per nm²; Cl bonded to the surface's W at 2.90 Å; the search also met a lower product of a reaction, at -1.80 eV in r²SCAN+rVV10; its class is unchecked against measurements", "r²SCAN+rVV10": -0.65, "rev-vdW-DF2": -0.55, "vdW-DF2": -0.49}, {"member": "SiCl4", "note": "0.9 per nm²; no bond to the surface; the search also met a lower product of a reaction, at -1.70 eV in r²SCAN+rVV10; its class is unchecked against measurements", "r²SCAN+rVV10": -0.52, "rev-vdW-DF2": -0.42, "vdW-DF2": -0.41}], "agreement": {"margin": 0.05, "all methods": {"on_each_member's_sign": {"agree": 3, "disagree": 0}, "on_each_pair's_order": {"agree": 2, "disagree": 0, "too_close_to_tell": 1}}, "rev-vdW-DF2 against r²SCAN+rVV10": {"on_each_member's_sign": {"agree": 3, "disagree": 0}, "on_each_pair's_order": {"agree": 2, "disagree": 0, "too_close_to_tell": 1}, "mean_difference": 0.0933, "mean_absolute_difference_as_percent_of_the_mean_size": 16.8, "mean_absolute_difference_in_changes_between_members_as_percent_of_their_mean_size": 13.3}, "vdW-DF2 against r²SCAN+rVV10": {"on_each_member's_sign": {"agree": 3, "disagree": 0}, "on_each_pair's_order": {"agree": 2, "disagree": 0, "too_close_to_tell": 1}, "mean_difference": 0.123, "mean_absolute_difference_as_percent_of_the_mean_size": 22.2, "mean_absolute_difference_in_changes_between_members_as_percent_of_their_mean_size": 40.0}}}]}